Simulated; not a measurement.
{"series": "Ordered monolayers: R = butyl; bare α-Al₂O₃(1-102); 4.11 molecules per nm²", "what_changes": "the head", "about": "These values are gathered from the members' own records, and the series may have further members that aren't given here. A pair of members is compared in the methods that have both. The methods disagree on it if two put it in opposite orders, each by more than any stated margin, and it's otherwise too close to tell if one is within that margin. Signs are counted likewise. A percentage is null where the mean size is within the margin. Agreement between methods doesn't show that they're right.", "quantities": [{"quantity": "the energy of the equation, per molecule, in eV", "methods_and_checks": ["Plane-wave PAW DFT in VASP 6.6.1, at 0 K with no vibrations. rev-vdW-DF2 relaxed the structures, and r²SCAN+rVV10, optB88-vdW and BEEF-vdW are single points on those. These calculations missed our marks against measured monolayers, as their changes of work function are off by 69 to 87%, mostly too negative, and their energies are unchecked. A second, harder search of 55 random layers found a packing over 0.1 eV lower for 3 of them, by up to 0.3 eV (16%). It moved their changes of work function, which depend strongly on the packing, by about 0.14 eV (12%) on average, and by up to 1.6 eV."], "members": [{"member": "R–COOH → RCOO* + H*", "rev-vdW-DF2": -3.24, "r²SCAN+rVV10": -3.48, "optB88-vdW": -3.5, "BEEF-vdW": -2.87}, {"member": "R–NH₂ → RNH₂*", "rev-vdW-DF2": -1.98, "r²SCAN+rVV10": -2.1, "optB88-vdW": -2.17, "BEEF-vdW": -1.56}, {"member": "R–OH → RO* + H*", "rev-vdW-DF2": -2.06, "r²SCAN+rVV10": -2.18, "optB88-vdW": -2.25, "BEEF-vdW": -1.69}, {"member": "R–PO(OH)₂ → RPO₃H* + H*", "rev-vdW-DF2": -4.23, "r²SCAN+rVV10": -4.59, "optB88-vdW": -4.51, "BEEF-vdW": -3.66}, {"member": "R–SO₃H → RSO₃* + H*", "rev-vdW-DF2": -3.63, "r²SCAN+rVV10": -3.98, "optB88-vdW": -3.94, "BEEF-vdW": -3.2}], "agreement": {"margin": 0.1, "all methods": {"on_each_member's_sign": {"agree": 5, "disagree": 0}, "on_each_pair's_order": {"agree": 9, "disagree": 0, "too_close_to_tell": 1}}, "r²SCAN+rVV10 against rev-vdW-DF2": {"on_each_member's_sign": {"agree": 5, "disagree": 0}, "on_each_pair's_order": {"agree": 9, "disagree": 0, "too_close_to_tell": 1}, "mean_difference": -0.238, "mean_absolute_difference_as_percent_of_the_mean_size": 7.9, "mean_absolute_difference_in_changes_between_members_as_percent_of_their_mean_size": 11.7}, "optB88-vdW against rev-vdW-DF2": {"on_each_member's_sign": {"agree": 5, "disagree": 0}, "on_each_pair's_order": {"agree": 9, "disagree": 0, "too_close_to_tell": 1}, "mean_difference": -0.246, "mean_absolute_difference_as_percent_of_the_mean_size": 8.1, "mean_absolute_difference_in_changes_between_members_as_percent_of_their_mean_size": 5.4}, "BEEF-vdW against rev-vdW-DF2": {"on_each_member's_sign": {"agree": 5, "disagree": 0}, "on_each_pair's_order": {"agree": 9, "disagree": 0, "too_close_to_tell": 1}, "mean_difference": 0.432, "mean_absolute_difference_as_percent_of_the_mean_size": 14.3, "mean_absolute_difference_in_changes_between_members_as_percent_of_their_mean_size": 7.6}}}, {"quantity": "the change of work function, in eV", "methods_and_checks": ["Plane-wave PAW DFT in VASP 6.6.1, at 0 K with no vibrations. rev-vdW-DF2 relaxed the structures, and r²SCAN+rVV10, optB88-vdW and BEEF-vdW are single points on those. These calculations missed our marks against measured monolayers, as their changes of work function are off by 69 to 87%, mostly too negative, and their energies are unchecked. A second, harder search of 55 random layers found a packing over 0.1 eV lower for 3 of them, by up to 0.3 eV (16%). It moved their changes of work function, which depend strongly on the packing, by about 0.14 eV (12%) on average, and by up to 1.6 eV."], "members": [{"member": "R–COOH → RCOO* + H*", "rev-vdW-DF2": -1.47, "r²SCAN+rVV10": -1.46, "optB88-vdW": -1.47, "BEEF-vdW": -1.38}, {"member": "R–NH₂ → RNH₂*", "rev-vdW-DF2": -2.22, "r²SCAN+rVV10": -2.23, "optB88-vdW": -2.23, "BEEF-vdW": -2.21}, {"member": "R–OH → RO* + H*", "rev-vdW-DF2": -0.47, "r²SCAN+rVV10": -0.41, "optB88-vdW": -0.46, "BEEF-vdW": -0.36}, {"member": "R–PO(OH)₂ → RPO₃H* + H*", "rev-vdW-DF2": -1.19, "r²SCAN+rVV10": -1.14, "optB88-vdW": -1.19, "BEEF-vdW": -1.11}, {"member": "R–SO₃H → RSO₃* + H*", "rev-vdW-DF2": -1.16, "r²SCAN+rVV10": -1.11, "optB88-vdW": -1.16, "BEEF-vdW": -1.06}], "agreement": {"margin": 0.3, "all methods": {"on_each_member's_sign": {"agree": 5, "disagree": 0}, "on_each_pair's_order": {"agree": 8, "disagree": 0, "too_close_to_tell": 2}}, "r²SCAN+rVV10 against rev-vdW-DF2": {"on_each_member's_sign": {"agree": 5, "disagree": 0}, "on_each_pair's_order": {"agree": 8, "disagree": 0, "too_close_to_tell": 2}, "mean_difference": 0.032, "mean_absolute_difference_as_percent_of_the_mean_size": 2.8, "mean_absolute_difference_in_changes_between_members_as_percent_of_their_mean_size": 4.7}, "optB88-vdW against rev-vdW-DF2": {"on_each_member's_sign": {"agree": 5, "disagree": 0}, "on_each_pair's_order": {"agree": 8, "disagree": 0, "too_close_to_tell": 2}, "mean_difference": 0.0, "mean_absolute_difference_as_percent_of_the_mean_size": 0.3, "mean_absolute_difference_in_changes_between_members_as_percent_of_their_mean_size": 1.0}, "BEEF-vdW against rev-vdW-DF2": {"on_each_member's_sign": {"agree": 5, "disagree": 0}, "on_each_pair's_order": {"agree": 8, "disagree": 0, "too_close_to_tell": 2}, "mean_difference": 0.078, "mean_absolute_difference_as_percent_of_the_mean_size": 6.0, "mean_absolute_difference_in_changes_between_members_as_percent_of_their_mean_size": 5.8}}}]}